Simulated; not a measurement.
{"formula": "LuBiO4", "space_group": "I4_1/a", "property": "Bader charges", "method": {"name": "r²SCAN, with Bader's analysis of the density", "program": "our DFT code", "known_error": "In our tests on over 100 crystals, our DFT code's and VASP's mean charges of an element differed by 0.01 e in the median, and by about 0.3 e at most, in perchlorates, where our DFT code's match a calculation with all the electrons."}, "notes": ["A Bader charge is not an oxidation state: in a salt it's usually smaller, and in an alloy it also counts how the atoms share the space.", "Our own script averages the atoms' charges, and gives any maximum of the density on a bond between two like atoms of a non-metal or metalloid to those atoms.", "The values leave out spin–orbit coupling.", "The remaining notes are on the crystal's structure and ground state.", "The gap in r²SCAN is typically 20 to 30% too narrow, by our tests."], "caution": "The crystal's structure or ground state is in some doubt; see the notes after the results.", "values": {"mean_charges_e": {"Lu": 2.28, "Bi": 2.54, "O": -1.2}, "mean_basin_volumes_Å3": {"Lu": 11.4, "Bi": 13.3, "O": 12.9}}, "structure": {"origin_choice": 2, "cell": {"a": 5.263, "c": 11.012}, "sites": [["Lu", "4a", 0, 0.25, 0.125], ["Bi", "4b", 0, 0.25, 0.625], ["O", "16f", 0.2045, -0.01, 0.7208]], "relaxed_in": "r²SCAN", "starting_structure": "a guess, made by putting other elements into a known structure and scaling its cell"}, "ground_state": {"method": "r²SCAN", "program": "our DFT code", "energy_above_hull_meV_per_atom": 7, "magnetic_order": "none"}, "notes_on_the_results": {"notes": ["The remaining notes are on the crystal's structure and ground state.", "The crystal's relaxation moved far from the starting structure.", "The crystal lies 7 meV per atom above another structure of this formula, one built by analogy with a form of LuNbO₄, in space group P2/c."]}, "run_times": {"this_property": ["Our DFT code, r²SCAN single point with Bader charges (12 atoms, 245 k-points): 12 s on 4 vCPUs (AMD EPYC)."]}}